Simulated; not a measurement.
{"formula": "Ra4CaS5", "space_group": "R-3m", "property": "band gap", "method": {"name": "HSE06, without phonons or spin–orbit coupling, but for the values that name the coupling", "program": "dft", "known_error": "In our tests on 150 semiconductors to which it gave 1 to 4 eV, HSE06 missed the measured gap by 0.3 eV on average, and was up to about 1 eV too narrow in ionic ones."}, "notes": ["The change that spin–orbit coupling makes to the gap is from HSE06 made self-consistent with it.", "In our tests on 16 gaps under 4 eV, HSE06 with the coupling was 0.2 eV narrower than measured on average, and it can be 1 eV narrower in an ionic crystal.", "Coordinates of k are in the reciprocal axes of the conventional cell.", "The remaining notes are on the crystal's structure and ground state.", "Nearly all the compounds of Ra from which the hull is built are copies of like elements' compounds, so a missing competing phase is likelier than usual."], "values": {"band_gap_eV": 3.17, "gap_type": "indirect", "valence_top_at": "Γ", "conduction_bottom_at": "zone-boundary point k = (0, 0.5, 1)", "least_direct_gap_eV": 3.34, "least_direct_gap_at": "zone-boundary point k = (0, 0.5, 1)", "band_gap_with_spin_orbit_eV": 3.11, "least_direct_gap_with_spin_orbit_eV": 3.16}, "structure": {"cell": {"a": 4.517, "c": 55.854}, "sites": [["Ra", "6c", 0, 0, 0.2017], ["Ra", "6c", 0, 0, 0.3949], ["Ca", "3a", 0, 0, 0], ["S", "3b", 0, 0, 0.5], ["S", "6c", 0, 0, 0.0966], ["S", "6c", 0, 0, 0.3068]], "relaxed_in": "r²SCAN+rVV10", "starting_structure": "a guess, made by putting other elements into another crystal's structure, with its cell estimated from like compounds, by learned potentials and a fit to DFT's volumes"}, "ground_state": {"method": "r²SCAN+rVV10", "program": "dft", "energy_above_hull_meV_per_atom": 51, "band_gap_eV": 2.55, "band_gap_with_spin_orbit_eV": 2.52, "magnetic_order": "none"}, "run_times": {"this_property": ["HSE06 single point with band energies (10 atoms, 25 k-points, bands at 3 k-points): 22 s on 16 vCPUs (Intel Xeon).", "HSE06 single point (10 atoms, 16 k-points): 10 s on 16 vCPUs (Intel Xeon).", "HSE06+SOC single point (10 atoms, 16 k-points): 4.3 min on 32 vCPUs (Intel Xeon).", "Together these used 2.4 vCPU-hours."]}}